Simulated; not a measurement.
{"formula": "Ra2PtH4", "space_group": "I4/mmm", "property": "effective masses", "method": {"name": "r²SCAN without spin–orbit coupling or phonons, as the bare bands' conductivity masses, averaged over each edge's carriers at 300 K", "program": "The DFT code and BoltzTraP2 26.3.1", "known_error": "In our tests against HSE06 with spin–orbit coupling, r²SCAN's mean masses were 8% off for the electrons of 12 semiconductors and 13% off for the holes of nine, which were mostly too light."}, "notes": ["A carrier's mass is the harmonic mean over directions.", "The distance to the next band is the least at one k-point, among the states within 0.1 eV of the edge.", "Spin–orbit coupling on its heavy atoms can change the masses markedly.", "Coordinates of k are in the reciprocal axes of the conventional cell.", "The remaining notes are on the crystal's structure and ground state.", "Nearly all the compounds of Ra from which the hull is built are copies of like elements' compounds, so a missing competing phase is likelier than usual.", "The gap in r²SCAN is typically 20 to 30% too narrow, by our tests.", "With spin–orbit coupling a gap in r²SCAN is usually too narrow, so it needn't be nearer the real one than the gap without."], "caution": "Some of these results are doubtful; see the notes after them.", "structure": {"cell": {"a": 4.237, "c": 14.856}, "sites": [["Ra", "4e", 0, 0, 0.3628], ["Pt", "2a", 0, 0, 0], ["H", "4d", 0, 0.5, 0.25], ["H", "4e", 0, 0, 0.1114]], "relaxed_in": "r²SCAN", "starting_structure": "a guess, made by putting other elements into another crystal's structure, with its cell estimated from like compounds, by learned potentials and a fit to DFT's volumes"}, "values": {"electron_mass_mₑ": 0.56, "electron_masses_by_direction_mₑ": {"in the ab plane": 0.43, "along c": 1.3}, "electron_density_of_states_mass_mₑ": 2.8, "effective_density_of_conduction_states_at_300_K_per_cm3": 1.2e+20, "conduction_bottom_at": "near k = (0.46, 0.23, 0.98)", "distance_to_the_next_conduction_band_eV": 0.98, "hole_mass_mₑ": 1.3, "hole_masses_by_direction_mₑ": {"in the ab plane": 0.94, "along c": 5.7}, "hole_density_of_states_mass_mₑ": 7.0, "effective_density_of_valence_states_at_300_K_per_cm3": 4.6e+20, "valence_top_at": "near k = (0.45, 0, 0.97)", "distance_to_the_next_valence_band_eV": 0.17}, "ground_state": {"method": "r²SCAN", "program": "dft", "energy_above_hull_meV_per_atom": 0, "magnetic_order": "none"}, "notes_on_the_results": {"notes": ["HSE06 puts the valence top at zone-boundary point k = (0.5, 0.5, 0), so the holes' masses may differ from these."]}, "run_times": {"this_property": ["r²SCAN single point with band energies, 4 runs (7 atoms, 64 k-points): from 8 s (bands at 2 k-points) to 28 s (bands at 246 k-points) on 4 vCPUs (Intel Xeon), summing to 70 s.", "r²SCAN single point with band energies, 3 runs (7 atoms, 64 k-points): from 11 s (bands at 266 k-points) to 17 s (bands at 320 k-points) on 16 vCPUs (Intel Xeon), summing to 40 s.", "BoltzTraP2, band interpolation and Boltzmann transport (7 atoms, 4 bands, 737 irreducible k-points): 23 s on 4 vCPUs (AMD EPYC).", "Together these used 17 vCPU-minutes."]}}